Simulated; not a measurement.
{"formula": "La3PdGa5O14", "space_group": "P321", "property": "Bader charges", "method": {"name": "r²SCAN, with Bader's analysis of the density", "program": "our DFT code", "known_error": "In our tests on over 100 crystals, our DFT code's and VASP's mean charges of an element differed by 0.01 e in the median, and by about 0.3 e at most, in perchlorates, where our DFT code's match a calculation with all the electrons."}, "notes": ["Sites are numbered by element in the order of the structure's list, and are given only where an element's atoms differ by 0.05 e or more.", "A Bader charge is not an oxidation state: in a salt it's usually smaller, and in an alloy it also counts how the atoms share the space.", "Our own script averages the atoms' charges, and gives any maximum of the density on a bond between two like atoms of a non-metal or metalloid to those atoms.", "The remaining notes are on the crystal's structure and ground state.", "In our tests on compounds of Rh, Ir, Pd, Pt or Au with oxygen or a halogen, the gap in r²SCAN was typically 30 to 50% narrower than HSE06's, which may itself be too wide."], "structure": {"cell": {"a": 8.23, "c": 5.162}, "sites": [["La", "3e", 0.4221, 0, 0], ["Pd", "1a", 0, 0, 0], ["Ga", "2d", "1/3", "2/3", 0.4696], ["Ga", "3f", 0.7586, 0, 0.5], ["O", "2d", "1/3", "2/3", 0.8193], ["O", "6g", 0.0814, 0.2206, 0.7615], ["O", "6g", 0.1475, 0.6905, 0.305]], "relaxed_in": "r²SCAN", "starting_structure": "a guess, made by putting other elements into another crystal's structure, and relaxing or resizing it with learned potentials"}, "values": {"mean_charges_e": {"La": 2.24, "Pd": 1.52, "Ga": 1.92, "O": -1.27}, "charges_of_unlike_sites_e": {"Ga1": 1.87, "Ga2": 1.95, "O1": -1.36, "O2": -1.16, "O3": -1.36}, "mean_basin_volumes_Å3": {"La": 18.9, "Pd": 11.1, "Ga": 8.4, "O": 13.8}}, "ground_state": {"method": "r²SCAN", "program": "our DFT code", "energy_above_hull_meV_per_atom": 0, "magnetic_order": "none"}, "run_times": {"this_property": ["Our DFT code, r²SCAN single point with Bader charges (23 atoms, 175 k-points): 49 s on 4 vCPUs (AMD EPYC)."]}}